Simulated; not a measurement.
{"film": "amorphous In–Ga–Zn oxide (In:Ga:Zn = 3:1:1)", "defect": "an added H₂ molecule", "series": "H₂ molecules in amorphous In–Ga–Zn oxide (In:Ga:Zn = 3:1:1), from site to site", "method": "Plane-wave PAW DFT in our DFT code, at the one k-point (¼, ¼, ¼) and at the film's own fixed lattice. r²SCAN found the structures, with the middle of a smooth cutoff at 330 eV in the searches and then at 540 eV. HSE06, DD-PBE0 and HISS are single points at those structures, at 510 eV. DD-PBE0 has 1/ε∞ = 0.26 of exact exchange, by the film's calculated ε∞, and HISS is a double range-separated hybrid. An even number of electrons was relaxed without spin, and then tested for a lower magnetic state in r²SCAN, but in the hybrids only at saddles with a narrow gap. \"HSE06, relaxed\" is no single point, but has each structure converged again in HSE06. At each charge DFT relaxed starting structures about the site, and for a full shell that stayed there a learned potential proposed more. The lowest form at the site was taken, which needn't be the lowest in the cell. Where hops were searched, it then settled, step by step, into any lower minimum that it reaches with its electrons kept, either over less than 0.2 eV or, if that minimum is no hop away, by a way no higher than its lowest hop. Values are for the settled form unless they say otherwise. Only intact H₂ was searched, and a split pair may lie lower. Its turning is treated as a harmonic vibration, which is crude in a wide void. A hop moves an O or H by over 1.5 Å to another site, or changes what an H is bonded to. It keeps any trapped electrons at every minimum and saddle on its way, and in r²SCAN has a barrier back of at least 0.15 eV. Its barrier is r²SCAN's highest saddle over the start, with no zero-point energy or correction for images. Where it has several, those within 0.1 eV of that one were tested too, and some lower ones, as where its prefactor is large. Its rate adds the waiting time over any of them that lengthens the wait by a quarter or more in some method. An untested one may still be the slowest. A rate is along that one way, and counts no time in any minimum but the start. A hop's end may fall further. A single hop may be undone, so these aren't the activation energies of diffusion. Climbing-image nudged elastic bands (NEBs) ran towards the likeliest neighbouring minima. A saddle was sought at each hump, and any that converged was relaxed down both sides, until saddles, or NEBs with no hump, joined the two ends, or a few rounds had run. The lowest hops found are given, with each sort of end in turn. Rates are from harmonic transition-state theory with quantum modes and no thermal expansion, times Skodje and Truhlar's tunnelling factor for a parabolic barrier. A prefactor is one saddle's rate divided by exp(−barrier/kT), so it includes the zero-point energy, which the barrier leaves out. Every method's rate has r²SCAN's prefactor, in which any other mode within 15 cm⁻¹ of zero counts as 15. The modes are the whole cell's, at the lower cutoff. Structures and charges are r²SCAN's. In, Ga and Zn count as bonded to O within 2.65, 2.35 and 2.5 Å, and to H within 2.45, 2.2 and 2.25. A bond to O is broken or made if it passes that by 0.15 Å on both sides. Coordinates are in Å from the O, the vacant site, the H or the middle of two H.", "film's_making": "The film is modelled by 8 cubic, periodic and stoichiometric cells of 168 atoms, with no surface and no hydrogen of their own. A learned potential cooled each from a melt, at 10 K/ps from 1,900 to 700 K, at no pressure. r²SCAN relaxed the cells to zero pressure, though a cube keeps a shear stress of about 1 GPa, and aged them: it put a vacancy (neutral, and +2) or a proton at each O, or a hydride beside each metal atom, relaxed, undid that and relaxed again, and kept any form that was over 0.04 eV lower with no O–O or metal–metal bond. A wider search can still find lower ones. A sputtered or ALD film isn't made so, and its structure may differ.", "known_errors": "At 34 sites r²SCAN's search was repeated with twice the effort and another seed. Of their 50 lowest barriers, 37 stayed within 0.05 eV. The rest moved by a median of 24%, and three several-fold, mostly as the defect began in another form. At the full cutoff and with opposite finite differences, 12 hops' r²SCAN prefactors moved by 0.08 of a decade (root mean square; 20%), but the harmonic approximation itself wasn't tested. Converged again in cells eight times as large, in r²SCAN at the lower cutoff, 61 barriers moved by 0.10 eV (root mean square; 12% of their mean), and most where the defect rearranges the film widely. Nine more had saddles whose filled level lay over r²SCAN's conduction edge or within 0.3 eV of it, and at least four of those ionised. Even with their electrons kept at the defect, the nine fell by 25% on average (17% in HSE06 at those structures), and two by over 75%. At the same structures, 31 r²SCAN barriers differed in VASP by 0.05 eV (root mean square; 6%). Against the RPA at the same structures, 36 barriers of defects with H were on average 12% lower in r²SCAN, and 7 to 8% in HSE06 and DD-PBE0, while HISS's scattered by 12%. For 24 of bare vacancies, the root mean square difference was 5% in HSE06 and DD-PBE0, 10% in r²SCAN and 14% in HISS.", "lab_check": "We found no measured barrier or rate that is known to be this defect's, so these values are unchecked. Models of films' anneals and transistors' drift that were built on like calculations have missed their tests against measurements.", "cell": {"atoms": "In42 Ga14 Zn14 O98", "side_Å": 13.0, "film's_density_g/cm³": 6.27}, "site": "cell 3, site 85, an O that was chosen beside its cell's widest void", "charges": [{"charge": "0", "start": {"hydrogen_is": "H₂", "hydrogen": [{"nearest_O_Å": 2.386, "other_H_Å": 0.747, "Bader_charge_e": 0.01}, {"nearest_O_Å": 2.314, "other_H_Å": 0.747, "Bader_charge_e": -0.02}]}, "search": "33 relaxations at neighbouring places, 34 NEBs and 39 saddles", "hops": [{"hop": "from H₂ to one H on metal and a hydroxyl", "saddles_on_the_way": 2, "H_moves_Å": [1.34, 0.39], "film's_change": {"furthest_move": "Zn by 0.93 Å", "move_over_0.5_Å": "2 Zn, 3 O and 1 In", "bonds_broken": "1 In–O and 2 Zn–O", "bonds_made": "1 In–O, 1 Ga–O and 1 Zn–O"}, "saddle": {"its_unstable_mode_moves_most": "H", "hydrogen": [{"nearest_O_Å": 1.302, "next_O_Å": 2.93, "between_those_O_Å": 3.18, "nearest_O's_metals": "In at 2.18 Å (5 O), In at 2.21 Å (6 O), In at 2.32 Å (6 O)", "other_H_Å": 0.967, "Bader_charge_e": 0.38}, {"nearest_O_Å": 2.265, "its_metals": "Zn at 1.76 Å (3 O)", "other_H_Å": 0.967, "Bader_charge_e": -0.37}], "atoms_within_3.5_Å_of_the_moving_H_xyz": "H 0.00 0.00 0.00; H 0.88 -0.40 0.07; O -1.14 0.64 0.02; In -0.27 2.43 0.91; Zn 2.01 -1.60 -0.54; In -1.88 0.57 -2.06; O 0.80 1.48 2.40; O 1.18 -1.67 -2.23; O 1.47 2.61 -0.41; In -2.77 -0.65 1.06; O 0.83 -1.48 2.56; O -0.03 1.21 -2.86; Ga 0.02 0.03 3.16; O -1.89 -2.66 0.66; O -1.76 -0.41 2.98", "imaginary_wavenumber_cm⁻¹": 789}, "end": {"hydrogen_is": "one H on metal and a hydroxyl", "hydrogen": [{"nearest_O_Å": 0.998, "next_O_Å": 2.93, "between_those_O_Å": 3.16, "nearest_O's_metals": "In at 2.26 Å (6 O), In at 2.26 Å (6 O), In at 2.54 Å (6 O)", "other_H_Å": 1.578, "Bader_charge_e": 0.57}, {"nearest_O_Å": 2.557, "its_metals": "Zn at 1.59 Å (3 O)", "other_H_Å": 1.578, "Bader_charge_e": -0.41}]}, "end_over_the_start_eV": {"r²SCAN": 0.39, "HSE06": 0.4, "DD-PBE0": 0.41, "HISS": 0.51, "HSE06, relaxed": 0.42}, "barrier_eV": {"r²SCAN": 0.66, "HSE06": 0.72, "DD-PBE0": 0.74, "HISS": 0.92, "HSE06, relaxed": 0.72}, "barrier's_range_across_methods": {"eV": 0.26, "percent_of_their_mean": 35}, "repeats": [{"method": "r²SCAN in VASP 6.6.1, with its usual PAW potentials (In_d, Ga_d, Zn, O and H), at 600 eV and at the same k-point and structures. Where a filled level lies within 0.5 eV of the conduction edge, the lower of a singlet and a triplet is taken. A charged cell's PBEsol start warns of BRMIX, as it begins from neutral atoms.", "barrier_eV": 0.59}], "zero-point_change_eV": -0.06, "rates": {"100 °C": {"prefactor_THz": 15.0, "log10_of_the_rate_per_second": {"r²SCAN": 4.3, "HSE06": 3.4, "DD-PBE0": 3.1, "HISS": 0.8, "HSE06, relaxed": 3.4}, "range_in_decades": 3.5, "H's_rate_over_D's": 2.9}, "250 °C": {"prefactor_THz": 5.8, "log10_of_the_rate_per_second": {"r²SCAN": 6.4, "HSE06": 5.8, "DD-PBE0": 5.6, "HISS": 3.9, "HSE06, relaxed": 5.8}, "range_in_decades": 2.5, "H's_rate_over_D's": 2.4}, "400 °C": {"prefactor_THz": 3.4, "log10_of_the_rate_per_second": {"r²SCAN": 7.6, "HSE06": 7.1, "DD-PBE0": 7.0, "HISS": 5.6, "HSE06, relaxed": 7.1}, "range_in_decades": 2.0, "H's_rate_over_D's": 2.2}}}, {"hop": "from H₂ to one H on metal and a hydroxyl", "saddles_on_the_way": 2, "H_moves_Å": [2.53, 2.39], "film's_change": {"furthest_move": "Zn by 0.99 Å", "move_over_0.5_Å": "2 Zn", "bonds_broken": "2 Zn–O", "bonds_made": "1 In–O and 1 Zn–O"}, "saddle": {"its_unstable_mode_moves_most": "H", "hydrogen": [{"nearest_O_Å": 2.226, "its_metals": "Ga at 2.03 Å (4 O), In at 2.30 Å (4 O)", "other_H_Å": 0.994, "Bader_charge_e": -0.43}, {"nearest_O_Å": 1.243, "next_O_Å": 2.49, "between_those_O_Å": 2.9, "nearest_O's_metals": "Zn at 2.09 Å (4 O), Zn at 2.21 Å (4 O), In at 2.23 Å (5 O), In at 2.28 Å (6 O)", "other_H_Å": 0.994, "Bader_charge_e": 0.4}], "atoms_within_3.5_Å_of_the_moving_H_xyz": "H 0.00 0.00 0.00; H -0.58 0.79 -0.14; O 0.89 -0.87 0.04; Zn 1.65 0.65 -1.19; Zn -0.76 -2.31 0.31; O 0.47 0.97 2.25; Ga 0.13 2.30 1.02; O -1.98 -1.40 -0.73; In -1.68 0.12 -2.05; In 2.06 -0.39 1.89; O 1.48 2.40 -0.31; O 0.24 0.65 -2.77; In 1.81 -2.60 -1.10; O -1.58 2.95 0.88; O 0.95 -1.93 2.74", "imaginary_wavenumber_cm⁻¹": 887}, "end": {"hydrogen_is": "one H on metal and a hydroxyl", "hydrogen": [{"nearest_O_Å": 2.493, "its_metals": "Ga at 1.75 Å (4 O), In at 2.07 Å (4 O)", "other_H_Å": 2.083, "Bader_charge_e": -0.49}, {"nearest_O_Å": 0.972, "next_O_Å": 2.19, "between_those_O_Å": 3.03, "nearest_O's_metals": "Zn at 2.04 Å (4 O), In at 2.24 Å (5 O), In at 2.25 Å (5 O)", "other_H_Å": 2.083, "Bader_charge_e": 0.59}]}, "end_over_the_start_eV": {"r²SCAN": 0.39, "HSE06": 0.4, "DD-PBE0": 0.39, "HISS": 0.43, "HSE06, relaxed": 0.38}, "barrier_eV": {"r²SCAN": 0.84, "HSE06": 0.87, "DD-PBE0": 0.88, "HISS": 0.97, "HSE06, relaxed": 0.88}, "barrier's_range_across_methods": {"eV": 0.13, "percent_of_their_mean": 14}, "zero-point_change_eV": -0.04, "rates": {"100 °C": {"prefactor_THz": 15.0, "log10_of_the_rate_per_second": {"r²SCAN": 1.9, "HSE06": 1.4, "DD-PBE0": 1.4, "HISS": 0.1, "HSE06, relaxed": 1.3}, "range_in_decades": 1.7, "H's_rate_over_D's": 3.0}, "250 °C": {"prefactor_THz": 6.2, "log10_of_the_rate_per_second": {"r²SCAN": 4.7, "HSE06": 4.4, "DD-PBE0": 4.4, "HISS": 3.5, "HSE06, relaxed": 4.3}, "range_in_decades": 1.2, "H's_rate_over_D's": 2.5}, "400 °C": {"prefactor_THz": 3.7, "log10_of_the_rate_per_second": {"r²SCAN": 6.3, "HSE06": 6.1, "DD-PBE0": 6.0, "HISS": 5.3, "HSE06, relaxed": 6.0}, "range_in_decades": 1.0, "H's_rate_over_D's": 2.2}}}, {"hop": "H₂ moves to another place", "saddles_on_the_way": 2, "H_moves_Å": [5.36, 5.4], "film's_change": {"furthest_move": "Zn by 0.60 Å", "move_over_0.5_Å": "1 Zn and 1 O", "bonds_broken": "1 In–O and 1 Zn–O", "bonds_made": "1 In–O and 1 Zn–O"}, "saddle": {"its_unstable_mode_moves_most": "H", "hydrogen": [{"nearest_O_Å": 2.268, "its_metals": "In at 2.16 Å (6 O), In at 2.39 Å (4 O)", "other_H_Å": 0.747, "Bader_charge_e": -0.04}, {"nearest_O_Å": 2.122, "its_metals": "In at 2.31 Å (6 O), In at 2.39 Å (4 O)", "other_H_Å": 0.747, "Bader_charge_e": 0.02}], "atoms_within_3.5_Å_of_the_moving_H_xyz": "H 0.00 0.00 0.00; H -0.23 0.44 -0.56; O -0.88 -1.78 -0.74; O 1.90 -0.77 0.56; In -1.06 1.88 0.82; In 2.13 0.80 -0.72; Zn 1.01 -2.15 -0.44; O 0.94 2.32 -0.05; In -1.49 -1.87 1.20; O -2.37 1.23 -0.79; O -2.27 0.08 1.67; O 1.41 0.18 -2.58; In -2.22 -0.68 -1.90; O -0.36 1.76 2.77", "imaginary_wavenumber_cm⁻¹": 425}, "end": {"hydrogen_is": "H₂", "hydrogen": [{"nearest_O_Å": 2.163, "its_metals": "In at 2.45 Å (6 O)", "other_H_Å": 0.743, "Bader_charge_e": -0.01}, {"nearest_O_Å": 2.153, "its_metals": "In at 2.38 Å (6 O), In at 2.41 Å (6 O)", "other_H_Å": 0.743, "Bader_charge_e": -0.02}]}, "end_over_the_start_eV": {"r²SCAN": 1.02, "HSE06": 0.99, "DD-PBE0": 0.98, "HISS": 0.96, "HSE06, relaxed": 1.0}, "barrier's_range_across_methods": {"eV": 0.03, "percent_of_their_mean": 2}, "zero-point_change_eV": 0.08, "rates": {"100 °C": {"prefactor_THz": 0.26, "log10_of_the_rate_per_second": {"r²SCAN": -9.7, "HSE06": -9.4, "DD-PBE0": -9.4, "HISS": -9.6, "HSE06, relaxed": -9.3}, "range_in_decades": 0.4, "H's_rate_over_D's": 1.0}, "250 °C": {"prefactor_THz": 0.36, "log10_of_the_rate_per_second": {"r²SCAN": -3.5, "HSE06": -3.3, "DD-PBE0": -3.3, "HISS": -3.5, "HSE06, relaxed": -3.2}, "range_in_decades": 0.3, "H's_rate_over_D's": 1.2}, "400 °C": {"prefactor_THz": 0.42, "log10_of_the_rate_per_second": {"r²SCAN": -0.1, "HSE06": 0.1, "DD-PBE0": 0.1, "HISS": 0.0, "HSE06, relaxed": 0.1}, "range_in_decades": 0.2, "H's_rate_over_D's": 1.3}}}]}], "note_on_the_runs": "A run of rough relaxations has up to four, with the time of all and the steps of the longest.", "run_times": ["rough r²SCAN relaxations of a search, in our DFT code, 9 runs (170 atoms): 119 to 623 s each on 8 vCPUs (AMD EPYC).", "rough r²SCAN bands, with their saddles and descents, in our DFT code, 34 runs (170 atoms): 104 to 3,351 s each on 8 vCPUs (AMD EPYC, Intel Xeon).", "r²SCAN saddle search and single point, in our DFT code, 3 runs (170 atoms): 309 to 387 s each on 8 vCPUs (AMD EPYC).", "single points in HSE06, DD-PBE0, HISS, with the search for lower states, in our DFT code, 6 runs (170 atoms): 37 to 46 s each on one H200.", "HSE06 saddle search and single point, in our DFT code, 3 runs (170 atoms): 26 to 34 s each on one H200.", "r²SCAN relaxation and single point, in our DFT code, 3 runs (170 atoms): 168 to 349 s each on 8 vCPUs (AMD EPYC).", "HSE06 relaxation and single point, in our DFT code, 3 runs (170 atoms): 20 to 34 s each on one H200.", "the whole cell's rough r²SCAN force constants, by finite differences, in our DFT code, 4 runs (170 atoms): 170 to 192 s each on one H200."]}